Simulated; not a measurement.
{"formula": "La2RuIr3", "space_group": "P6_3/mmc", "property": "orbital make-up of the electronic states", "method": {"name": "r²SCAN, with Löwdin's projections of the states", "program": "our DFT code", "known_error": "In our tests on 61 crystals, our DFT code and VASP agreed within 0.05 eV on a centre and 1 point on a share nine times in ten, but another choice of orbitals often changes a share by 10 to 60% of itself, and typically moves a centre by 0.1 eV, or by 0.3 for an early metal's d and 0.7 for a metal's p."}, "notes": ["Our DFT code projects the states on free atoms' orbitals, made orthogonal by Löwdin's method, and our own script averages over energy, so counts and shares are approximate.", "A shell's centre is the mean energy of the middle 80% of its filled states, over all its element's atoms, and its marks are the means around their 10% and 90% points. Its count includes its share of the bonds, so a formally empty shell has one too.", "Energies are from the Fermi level, and states are counted down to −12 eV, or −17 for La 5d. A shell may have gaps between its marks, so its centre is a mean and needn't be a level. Weight in a distant band can pull a mark far out, and the centre too.", "Densities of states are of both spins, and are converged to about 5%, except beside narrow peaks and in dips. Those at the Fermi level are averaged over about 0.1 eV, so beside a steep edge they take in its tail.", "The rest of the states lies in shells that aren't named, such as most elements' outer s, or in no orbital, as between the atoms. Most metals' empty p shells aren't projected on, so their neighbours' counts and shares take in part of that weight.", "The d shell of La is wide enough to take in part of the neighbours' states, so its weight in the filled states and at the Fermi level can be too high.", "The f shell of La is empty in the free atom, so its count is mixed in from other states, and its weight in the filled states and at the Fermi level depends much on the projection.", "These states are calculated without spin–orbit coupling, which would split Ir 5d."], "structure": {"cell": {"a": 5.454, "c": 8.843}, "sites": [["La", "4f", "1/3", "2/3", 0.069], ["Ru", "2a", 0, 0, 0], ["Ir", "6h", 0.8332, 0.6664, 0.25]], "relaxed_in": "r²SCAN", "starting_structure": "a guess, made by putting other elements into a known structure and scaling its cell"}, "values": {"filled_shells": {"La 5d": {"electrons_per_atom": 2.3, "centre_eV": -2.83, "lower_mark_eV": -5.5, "upper_mark_eV": -0.6}, "La 4f": {"electrons_per_atom": 0.3, "centre_eV": -1.85, "lower_mark_eV": -4.1, "upper_mark_eV": -0.3}, "Ru 4d": {"electrons_per_atom": 7.2, "centre_eV": -2.18, "lower_mark_eV": -4.4, "upper_mark_eV": -0.4}, "Ir 5d": {"electrons_per_atom": 7.9, "centre_eV": -2.72, "lower_mark_eV": -4.7, "upper_mark_eV": -0.6}}, "states_at_the_fermi_level_per_eV_per_atom": 0.53, "mean_states_per_eV_per_atom_in_ranges_from_the_fermi_level": {"−1.5 to 0 eV": 1.22, "−0.3 to 0 eV": 0.98, "0 to 0.3 eV": 0.42, "0 to 1.5 eV": 0.68}, "shares_at_the_fermi_level_percent": {"Ir 5d": 44, "Ru 4d": 27, "La 5d": 16, "La 4f": 3, "the rest": 10}, "states_at_the_fermi_level_per_eV_per_atom_of_its_element": {"La 5d": 0.25, "La 4f": 0.047, "Ru 4d": 0.85, "Ir 5d": 0.46}}, "ground_state": {"method": "r²SCAN", "program": "our DFT code", "energy_above_hull_meV_per_atom": 43, "magnetic_order": "none"}, "notes_on_the_results": {"notes": ["Within 1.5 eV of the Fermi level the density of states, per eV and atom and averaged over about 0.1 eV, is highest (1.45) at −1.05 eV. Within 1.5 eV of the Fermi level it is lowest (0.37) at +0.40 eV."]}, "run_times": {"this_property": ["Our DFT code, r²SCAN single point with density of states (12 atoms, 256 k-points, 1,568-point k-mesh for the density of states): 18 s on 16 vCPUs (AMD EPYC)."]}}